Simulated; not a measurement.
{"formula": "Ta9NbO25", "space_group": "I-4", "property": "surface energy and band edges", "of": {"face": "(1 0 1)", "terminations": ["O, with O at 0.44 Å and O at 0.65 Å beneath it as cut", "O, with O at 0.43 Å and O at 0.53 Å beneath it as cut"]}, "method": {"name": "r²SCAN on a slab", "program": "dft"}, "notes": ["The cut isn't flat, but goes round some atoms.", "The cut breaks 7.8 Ta–O (1.91 to 2.01 Å) bonds per nm², for the two new faces together.", "The slab's two sides differ, so its energy and stress are their means, and any pair of numbers is in the order of the terminations.", "The slab is bare and stoichiometric. A learned potential (PET-OMat) chose its cut.", "The values leave out spin–orbit coupling.", "The remaining notes are on the crystal's structure and ground state.", "In a wide-gap oxide of Ti, V, Nb, Ta, Mo or W, the gap in r²SCAN is typically 0 to 15% below the measured edge of absorption, by our tests."], "caution": "Some of these results are doubtful; see the notes after them.", "values": {"mean_surface_energy_J_per_m2": null, "ionisation_energy_eV": null, "electron_affinity_eV": null}, "structure": {"cell": {"a": 15.835, "c": 3.821}, "sites": [["Ta", "2a", 0, 0, 0], ["Ta", "8g", 0.1008, 0.22, 0.0051], ["Ta", "8g", 0.1207, 0.6795, 0.9912], ["Nb", "2c", 0, 0.5, 0.25], ["O", "2b", 0, 0, 0.5], ["O", "8g", 0.0129, 0.7217, 0.9999], ["O", "8g", 0.0507, 0.1157, 0.0031], ["O", "8g", 0.0598, 0.4221, 0.5085], ["O", "8g", 0.1124, 0.2517, 0.5048], ["O", "8g", 0.1497, 0.6606, 0.4936], ["O", "8g", 0.177, 0.7859, 0.9957]], "relaxed_in": "r²SCAN", "starting_structure": "a guess, made by putting other elements into another crystal's structure, and relaxing or resizing it with learned potentials", "slab": {"atoms": 175, "thickness_A": 18.6, "surface_cell": {"a": 11.36, "b": 11.36, "gamma": 88.4}}}, "ground_state": {"method": "r²SCAN", "program": "dft", "energy_above_hull_meV_per_atom": 0, "magnetic_order": "none"}, "notes_on_the_results": {"notes": ["As cut, the slab has an electric field inside, from a polar cut or from charge that passes between its sides, and it wasn't relaxed. Another termination of this face needn't have one. Such a field tilts a slab's levels, and makes its energy depend on its thickness. So its figures are unreliable, and none is given as a value."], "on_the_method": {"known_error": "None applies, since it gives no value."}}, "run_times": {"this_property": ["The learned potential PET-OMat, first guess at the structure, which DFT may not use (35 atoms): 17 s on 4 vCPUs (Intel Xeon).", "The learned potential PET-OMat, screening and relaxations of candidate slabs, 8 runs: from 8 s (at most 128 atoms) to 8.7 min (at most 128 atoms, 7 faces) on 16 vCPUs, summing to 32 min.", "r²SCAN single point, 19 runs: from 14 s (70 atoms, 4 k-points, cell with vacuum) to 13 min (175 atoms, 25 k-points, cell with vacuum) on 16 vCPUs, summing to 61 min.", "r²SCAN single point, 5 runs (35 atoms): from 43 s (28 k-points) to 70 s (48 k-points) on 4 vCPUs (AMD EPYC), summing to 4.3 min.", "r²SCAN single point, 3 runs (210 atoms, 25 k-points, cell with vacuum): 9.8 to 12 min each on 32 vCPUs (AMD EPYC), summing to 33 min.", "r²SCAN relaxation in a fixed cell, 4 runs (cell with vacuum): from 55 s (70 atoms, 10 k-points, 8 steps) to 6.8 min (210 atoms, 4 k-points, 10 steps) on 16 vCPUs (AMD EPYC), summing to 15 min.", "r²SCAN single point with band energies, 2 runs (cell with vacuum): 2.0 min (105 atoms, 12 k-points, bands at 21 k-points) and 9.1 min (210 atoms, 9 k-points, bands at 14 k-points) on 16 vCPUs (AMD EPYC).", "r²SCAN single point with band energies (35 atoms, 24 k-points, bands at 1 k-point): 15 s on 4 vCPUs (AMD EPYC).", "HSE06 single point with band energies (35 atoms, 24 k-points, bands at 2 k-points): 1.8 min on 16 vCPUs (AMD EPYC).", "HSE06 single point, 2 runs (4 k-points, cell with vacuum): 1.9 min (70 atoms) and 12 min (140 atoms) on 16 vCPUs (AMD EPYC).", "Together these used 54 vCPU-hours.", "These runs were for 7 cuts of its faces together."]}}